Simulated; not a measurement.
{"property": "nucleation of a metal on a surface: a small cluster, flat against heaped", "metal": "Ir", "atoms": 5, "substrate": "bare RuAl(110)", "series": ["Ir clusters on bare RuAl(110), by the number of atoms", "Clusters of 5 atoms on bare RuAl(110), by the metal", "Clusters of 5 Ir atoms, by the substrate"], "slab": "The slab was cut from the bulk crystal, with 4 atomic layers. The lowest 2 are held at the bulk's places. Its cell has 64 atoms. In r²SCAN+rVV10 this slab is slightly lower with weak magnetic moments, which may be an artefact of the functional.", "method": "Plane-wave PAW DFT, with a dipole correction, a 3×3 k-mesh and 0.15 eV of Gaussian smearing, from which the energies are extrapolated to none. PBEsol (cutoff 420 eV) chose the structures. r²SCAN+rVV10 (570 eV) and RPBE (420 eV) relaxed those again wherever they give a value, with no wider search. All are on r²SCAN+rVV10's lattice. In the DFT code each final energy had a search for lower electronic states with collinear spins, which doesn't try every magnetic order. There is no spin–orbit, zero-point or thermal term, and no vibrations were calculated. The free atom is in each method's lowest state, which needn't be the real atom's.", "search": "The learned potentials PET-MAD-S v1.6.0 and PET-OMat-S v1.0.0 (with D3) and a third one relaxed 470 random, grown and altered starts, and any that split or came within 4.3 Å of its periodic image was dropped. PBEsol at 420 eV on a 2×2 k-mesh shifted off Γ began to relax 23 of their low structures, and went on with 2, of which 2 had the full settings. A potential also chose some of the relaxations' steps, but every structure here ends on DFT's own forces (at most 0.06 eV/Å, or 0.08 in the other relaxed methods).", "definitions": "A cluster is heaped if an atom sits on top of others, or stands over 1.2 Å above one and clearly further from the slab, so an upright one counts. Any other is called flat, and can be tilted, puckered or even three-dimensional. Either may be a saddle. One under which a bond of the slab has parted counts apart, as reacted. Reactions, alloying and defects weren't searched for. But for their difference, the energies are of the lower of flat and heaped, and a positive binding is a gain.", "known_errors": "This method missed our own marks against measurements. In r²SCAN+rVV10, dimers' binding on metals had a median error of 47% (0.09 eV; always guessing the measured median gives 34%), too strong in 6 of 14, with the right sign in 10 of 11 changes over 0.1 eV. Lone atoms' binding, nearly all on metals, had a median error of 26% (0.53 eV; always guessing the measured median gives 15%), too strong in 21 of 26, with the right sign in 48 of 62 changes over 0.1 eV. Whether the flat cluster of six is the lower gave the observed wetting in 50 of 59 pairs, and wrongly said 'wets' in 9 and 'does not wet' in 0, while guessing that metals alone are wetted gets 50. No nitride, silica or passivated face was among these. A search of twice the effort from another seed, on 25 random pairs of this sort, ended over 0.1 eV lower for 8 of 129 structures and as much higher for 1 (by at most 1.2 eV, or 11% of that one's binding against free atoms). It found 6 forms that the first hadn't, and missed 3. With a denser mesh (and a metal one layer thicker) or a wider sheet, the binding per atom of 12 clusters of four against free atoms moved by at most 0.09 eV (2%). Heaped less flat moved by at most 0.11 eV (10% of its mean size), but for one case whose new search missed the lowest heap, by 2.0 eV.", "doubts": ["Some of these results are doubtful; see the notes after them."], "energies_eV": {"heaped less flat, for the whole cluster (positive if flat is lower)": {"PBEsol": 1.01, "r²SCAN+rVV10": 1.16, "RPBE": 0.86}, "binding per atom, against lone adatoms": {"PBEsol": 0.6, "r²SCAN+rVV10": 0.65, "RPBE": 0.55}, "binding of the last atom, against a lone adatom": {"PBEsol": 0.94, "r²SCAN+rVV10": 1.05, "RPBE": 0.85}, "energy per atom over the bulk metal": {"PBEsol": 0.88, "r²SCAN+rVV10": 0.86, "RPBE": 0.67}, "binding per atom, against free atoms": {"PBEsol": 7.49, "r²SCAN+rVV10": 6.71, "RPBE": 5.86}, "binding against two clusters, of 3 and 2 atoms": {"PBEsol": 0.86, "r²SCAN+rVV10": 1.0, "RPBE": 0.69}}, "agreement_on_the_sign": {"heaped less flat, for the whole cluster (positive if flat is lower)": "all 3 methods agree", "binding per atom, against lone adatoms": "all 3 methods agree"}, "structures_in_PBEsol": {"surface_cell_ang": [[11.91, 0.0], [-5.95, 8.42]], "flat": {"shape": "planar", "raised_atoms": 0, "distances_between_neighbours_ang": [2.43, 2.51, 2.51, 2.53, 2.53, 2.54], "each_atom's_nearest_in_the_slab_ang": ["Al 2.46, Ru 2.48, Ru 2.63", "Al 2.39, Ru 2.72, Ru 2.73", "Al 2.43, Ru 2.52, Ru 2.56", "Al 2.46, Ru 2.48, Ru 2.62", "Al 2.43, Ru 2.52, Ru 2.56"], "heights_over_the_clean_slab's_highest_atom_but_H_ang": [1.9, 1.9, 1.87, 1.9, 1.87], "largest_move_of_a_slab_atom_but_H_ang": 0.23, "bader_charge_e": -2.54, "atoms'_Hirshfeld_moments_muB": [0.0, 0.0, 0.0, 0.0, 0.0], "moment_of_the_cell_muB": 0.0, "work_function_eV": 5.12, "binding_within_the_cluster_lifted_off_and_frozen_eV": 20.33, "binding_of_that_frozen_cluster_to_the_slab_eV": 17.12, "distance_to_its_periodic_image_ang": 6.8, "atoms_from_its_middle_ang": ["Ir 0.58 1.27 0.01", "Ir 2.75 0.00 0.01", "Ir -1.95 1.21 -0.02", "Ir 0.58 -1.27 0.01", "Ir -1.95 -1.22 -0.02"], "nearest_slab_atoms_ang": ["Al 3.99 0.00 -2.03", "Al -2.10 0.00 -2.12", "Al 0.88 0.00 -2.08", "Ru -0.64 2.24 -1.91", "Ru -0.64 -2.24 -1.91", "Ru -3.56 2.13 -1.78", "Ru -3.56 -2.13 -1.78", "Ru 2.37 -2.06 -1.74", "Ru 2.37 2.06 -1.74"]}, "heaped": {"shape": "three-dimensional", "raised_atoms": 1, "distances_between_neighbours_ang": [2.5, 2.5, 2.53, 2.53, 2.57, 2.57, 2.57, 2.57], "each_atom's_nearest_in_the_slab_ang": ["Al 2.43, Ru 2.52, Ru 2.56", "Al 4.20", "Al 2.43, Ru 2.52, Ru 2.56", "Al 2.43, Ru 2.52, Ru 2.56", "Al 2.43, Ru 2.52, Ru 2.56"], "heights_over_the_clean_slab's_highest_atom_but_H_ang": [1.85, 3.71, 1.85, 1.85, 1.85], "largest_move_of_a_slab_atom_but_H_ang": 0.22, "bader_charge_e": -1.9, "atoms'_Hirshfeld_moments_muB": [0.0, 0.0, 0.0, 0.0, 0.0], "moment_of_the_cell_muB": 0.0, "work_function_eV": 4.79, "binding_within_the_cluster_lifted_off_and_frozen_eV": 21.0, "binding_of_that_frozen_cluster_to_the_slab_eV": 15.45, "distance_to_its_periodic_image_ang": 6.8, "atoms_from_its_middle_ang": ["Ir 1.27 1.25 -0.37", "Ir 0.00 0.00 1.49", "Ir -1.27 1.25 -0.37", "Ir 1.27 -1.25 -0.37", "Ir -1.27 -1.25 -0.37"], "nearest_slab_atoms_ang": ["Al -1.50 0.00 -2.44", "Al 1.50 0.00 -2.44", "Ru 0.00 -2.25 -2.31", "Ru 0.00 2.25 -2.31", "Ru 2.94 -2.11 -2.11", "Ru -2.94 2.11 -2.11", "Ru -2.94 -2.11 -2.11", "Ru 2.94 2.11 -2.11"]}}, "lone_adatom": {"binding_against_the_free_atom_eV": {"PBEsol": 6.89, "r²SCAN+rVV10": 6.06, "RPBE": 5.31}, "in_PBEsol": {"each_atom's_nearest_in_the_slab_ang": ["Ru 2.37, Ru 2.37, Al 2.54, Al 2.54"], "heights_over_the_clean_slab's_highest_atom_but_H_ang": [1.52], "largest_move_of_a_slab_atom_but_H_ang": 0.3, "bader_charge_e": -1.08, "atoms'_Hirshfeld_moments_muB": [0.0], "moment_of_the_cell_muB": 0.0, "work_function_eV": 4.74}}, "free_atom's_unpaired_electrons": {"PBEsol": 3.0, "r²SCAN+rVV10": 3.0, "RPBE": 3.0}, "bulk_metal_cohesive_energy_eV": {"PBEsol": 8.38, "r²SCAN+rVV10": 7.58, "RPBE": 6.53}, "clean_slab_in_PBEsol": {"work_function_eV": 4.78}, "other_runs": "Those of the lone adatom, the clean slab and the other references are in this pair's record of two atoms, and each smaller cluster's in its own.", "notes_on_the_results": {"doubts": ["With 4 and 5 Ir a learned potential gave a lower structure that came too near its periodic image, such as an endless chain, so a larger cell may hold a lower and longer shape.", "The program questioned the state or energy of the lone adatom in r²SCAN+rVV10 (lower_energy_magnetic_state) and the clean slab in r²SCAN+rVV10 (lower_energy_magnetic_state).", "The clean slab is magnetic in r²SCAN+rVV10, which may be an artefact, and the energies there include whatever of that magnetism the metal quenches."]}, "run_times": ["relaxations with a learned potential, and not DFT, 5 runs (69 atoms): 1 to 25 s each on one shared H100.", "search for a cluster's structures on the learned potential PET-MAD-S v1.6.0 (69 atoms): 271 s on 8 vCPUs (Intel Xeon).", "search for a cluster's structures on the learned potential PET-OMat-S v1.0.0 (69 atoms): 256 s on 8 vCPUs (Intel Xeon).", "PBEsol points of a first look at a cluster, in the DFT code, 12 runs (69 atoms): 71 to 170 s each on 8 vCPUs (AMD EPYC, Intel Xeon).", "PBEsol points of a first look at a cluster (first steps chosen on PET-OMat-S v1.0.0, corrected to them), in the DFT code, 5 runs (69 atoms): 88 to 144 s each on 8 vCPUs (AMD EPYC, Intel Xeon).", "PBEsol points of a first look at a cluster (first steps chosen on PET-MAD-S v1.6.0, corrected to them), in the DFT code, 6 runs (69 atoms): 96 to 153 s each on 8 vCPUs (AMD EPYC, Intel Xeon).", "PBEsol points that relax a cluster, with the search for lower states (first steps chosen on PET-OMat-S v1.0.0, corrected to them), in the DFT code (69 atoms): 140 s on 16 vCPUs (AMD EPYC).", "PBEsol points that relax a cluster, with the search for lower states (first steps chosen on PET-MAD-S v1.6.0, corrected to them), in the DFT code (69 atoms): 156 s on 16 vCPUs (AMD EPYC).", "r²SCAN+rVV10 points that relax a cluster, with the search for lower states (first steps chosen on PET-OMat-S v1.0.0, corrected to them), in the DFT code (69 atoms): 471 s on 16 vCPUs (AMD EPYC).", "RPBE points that relax a cluster, with the search for lower states (first steps chosen on PET-OMat-S v1.0.0, corrected to them), in the DFT code (69 atoms): 234 s on 16 vCPUs (AMD EPYC).", "PBEsol single points of a cluster lifted off its slab, with the search for lower states, in the DFT code, 2 runs (5 atoms): 41 to 45 s each on 8 vCPUs (AMD EPYC).", "r²SCAN+rVV10 points that relax a cluster, with the search for lower states (first steps chosen on PET-MAD-S v1.6.0, corrected to them), in the DFT code (69 atoms): 1,374 s on 16 vCPUs (Intel Xeon).", "RPBE points that relax a cluster, with the search for lower states (first steps chosen on PET-MAD-S v1.6.0, corrected to them), in the DFT code (69 atoms): 417 s on 16 vCPUs (Intel Xeon)."]}